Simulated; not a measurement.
{"reaction": "ZrCl3F + HF → ZrCl2F2 + HCl", "what": "Protolysis in the gas: the F of HF takes the place of Cl on Zr, and that leaves with its H.", "about": "One reaction of two uncharged molecules in the gas. The first is a precursor for atomic layer or chemical vapour deposition, a fragment of one or the product of its earlier exchanges, and the other a co-reactant, etchant, by-product or radical that it may meet. Such reactions run where doses overlap, and are only analogues of those on a surface. The reaction was listed by rule, so the same pair may react faster in another way, and its molecules may never have been made. Each is taken as a monomer, though some, such as BH3 and many of Al's, dimerise. Formulas show which atoms are joined, and no multiple bonds.", "method": {"program": "PySCF 2.15.1, in Gaussian basis sets with density fitting. Elements beyond Kr have scalar-relativistic core potentials, and lighter ones no relativity.", "search": "The learned potential OrbMol-v2 searched each molecule's shapes, conformers and spins. It sought the path from random guesses with the bonds half made, and by drawing the free molecules together, and followed each saddle down on both sides. Isomers of one complex are taken to interconvert freely.", "structures": "The lowest few forms of each molecule and the lowest path's saddles were relaxed in ωB97X-D3(BJ), in def2-TZVP with def2-SVP on C and H. So were that path's intermediates, and the reactants' complex and the deepest one where the potential binds them by over 34 kJ/mol, in one whole spin. That functional also gave the harmonic vibrations (by finite differences), the dipoles, the Mayer bond orders and the Hirshfeld charges, whose free atoms are spherical, spin-restricted Hartree–Fock ones.", "energies": "Single points on those structures in def2-TZVPD, with no counterpoise correction. ωB97M-V is the main method, and each molecule has the spin that is lowest in it. Open shells are unrestricted, and so is a singlet saddle, pair's complex or molecule with a partly filled d shell, where ωB97X-D3(BJ) finds that lower. Those states were tested for stability only in that functional, from which the others start. The d⁰ molecules of Cr, Ru and Os were tested too, unless a doubt says otherwise, but are taken as open shells only where all four functionals prefer that by 8 kJ/mol or more, since exact exchange favours it. Other singlet molecules are restricted and untested. r²SCAN has no exact exchange, and usually puts barriers too low. Spin–orbit coupling is left out, but for the levels of free O, OH and halogen atoms, which are from separate first-order PBE0 runs in our DFT code.", "CCSD(T)": "On restricted Hartree–Fock orbitals with a frozen core, in def2-TZVPP, plus MP2's change on going to def2-QZVPP. It isn't extrapolated to a complete basis. Transition metals' outer s and p shells, and the d shells of Ga to Br and In to I, are correlated in these valence bases with no counterpoise correction, which overbinds their saddles and complexes (by up to 26 kJ/mol, or 39%, in a few tests in MP2).", "thermal_terms": "Ideal gases at 1 bar, of rigid rotors with unscaled harmonic vibrations, each in one conformer. The entropy of modes under about 100 cm⁻¹ is damped by Grimme's formula. All the methods share these terms.", "rates": "Transition-state theory from the free reactants over each saddle, with Eckart's tunnelling. That is in series with their meeting, as hard spheres 5 Å across, and with the products' parting, by detailed balance with such a meeting (or for a single product, with its falling apart at kT/h). They're forward rates, in the limit of high pressure, with any complex in a steady state. An error of 10 kJ/mol changes one eightfold at 300 °C. The shared entropies' error can be tenfold too, and isn't in the spread."}, "known_errors": ["Against measurements on small molecules, ωB97M-V missed three of our five marks. Its reaction enthalpies are off by 7 kJ/mol on average (8%) in 27 cases with no transition metal, which passed, and by 20 (24%) in 14 with one, which missed. Its 16 rates of abstraction are off threefold on average, which passed. Its 12 other rates are off twentyfold, and their changes between like cases by 106%, which missed. The worst are its only two of transition metals: Ti(NMe2)4 with NH3 is ten million times too slow, for no known reason, and Fe(CO)4 with H2, which changes spin, 20,000 times too fast. Its 20 activation energies are off by 7 kJ/mol (42%), which missed. In that order CCSD(T), which lacks that Ti case, is off by 6%, 16%, elevenfold, eightfold and 21%. Four more cases have no calculated rate. Nearly all the rates are of silanes and germanes, and none is of Mo, W, Ru, Rh or Ir, nor of an exchange between centres, a silylation, an addition to an oxo or a transfer of O.", "In 47 random cases with a rate, most of them small, a separate search from other random starts gave one over ten times higher in 1 (2%), by 300,000 times, and over ten times lower in 2.", "DFT refines only the potential's lowest saddle for a stage, unless that fails. "], "molecules": {"ZrCl3F": {"spin": "singlet", "reacting_bonds": ["Zr–Cl 2.32 Å, order 1.09"], "charges_e": ["Zr +0.74"], "dipole_D": 0.04, "symmetry_number": 3}, "HF": {"spin": "singlet", "reacting_bonds": ["H–F 0.93 Å, order 0.97"], "dipole_D": 1.9, "symmetry_number": 1}, "ZrCl2F2": {"spin": "singlet", "reacting_bonds": ["Zr–F 1.89 Å, order 0.96"], "charges_e": ["Zr +0.85"], "dipole_D": 0.12, "symmetry_number": 2}, "HCl": {"spin": "singlet", "reacting_bonds": ["H–Cl 1.28 Å, order 0.99"], "dipole_D": 1.26, "symmetry_number": 1}}, "reaction_enthalpy_at_298_K_kJ_mol": {"ωB97M-V": -25.8, "PW6B95-D3(BJ)": -20.6, "PBE0-D3(BJ)": -18.3, "r²SCAN-D4": -25.3, "CCSD(T)": -19.8, "range": "7.5 kJ/mol, 34% of their mean size", "signs": "agree"}, "of_which_zero_point_kJ_mol": -4.5, "reaction_entropy_at_298_K_J_mol_K": 6.7, "ωB97M-V_reaction_free_energy_at_1_bar_kJ_mol": {"100 °C": -28.5, "200 °C": -29.4, "300 °C": -30.2, "400 °C": -31.1}, "paths": [{"whole_spin": "singlet", "tries": 192, "path": "The lowest found. A lower one may exist.", "stages": [{"saddle_between": "the reactants' complex and the products' complex, by descents in DFT", "imaginary_mode_cm-1": "499i", "enthalpy_over_the_free_reactants_at_298_K_kJ_mol": {"ωB97M-V": -6.5, "PW6B95-D3(BJ)": -0.7, "PBE0-D3(BJ)": -6.4, "r²SCAN-D4": -19.3, "CCSD(T)": -0.9, "range": "18.6 kJ/mol, of values near zero", "signs": "too near zero to tell"}, "of_which_zero_point_kJ_mol": -3.7, "entropy_at_298_K_J_mol_K": -138.4, "parting": ["Zr–Cl 2.63 Å, order 0.55", "H–F 1.20 Å, order 0.38"], "forming": ["Zr–F 2.11 Å, order 0.51", "H–Cl 1.51 Å, order 0.54"], "charge_on_the_first_reactants_atoms_e": 0.04, "structure_Å": "Zr 0.00 0.00 0.00; Cl -0.14 0.23 2.62; Cl 0.56 -2.25 0.07; Cl -2.28 0.28 -0.29; F 0.68 0.52 -1.68; F 1.23 1.50 0.82; H 0.79 1.16 1.89"}], "lowest_complexes_found": [{"what": "the reactants' complex", "enthalpy_over_the_free_reactants_at_298_K_kJ_mol": {"ωB97M-V": -31.8, "PW6B95-D3(BJ)": -27.8, "PBE0-D3(BJ)": -26.5, "r²SCAN-D4": -33.4, "range": "6.9 kJ/mol, 23% of their mean size", "signs": "agree"}, "entropy_at_298_K_J_mol_K": -121.2, "parting": ["Zr–Cl 2.38 Å, order 0.93", "H–F 0.94 Å, order 0.89"], "forming": ["Zr–F 2.48 Å, order 0.20", "H–Cl 2.33 Å, order 0.06"], "charge_on_the_first_reactants_atoms_e": -0.13}]}], "rates": {"°C": [100, 200, 300, 400], "log10_rate_constant_cm3_per_molecule_and_s": {"ωB97M-V": [-12.8, -12.8, -12.8, -12.8], "PW6B95-D3(BJ)": [-13.5, -13.4, -13.3, -13.2], "PBE0-D3(BJ)": [-12.8, -12.8, -12.8, -12.8], "r²SCAN-D4": [-11.0, -11.4, -11.6, -11.8], "CCSD(T)": [-13.5, -13.4, -13.3, -13.2], "range": [2.5, 2.0, 1.7, 1.4]}, "ωB97M-V_log10_chance_per_collision": [-3.5, -3.6, -3.6, -3.6], "ωB97M-V_limited_at_300_°C_by": "a saddle", "ωB97M-V_tunnelling_factor_at_the_highest_saddle": [1.0, 1.0, 1.0, 1.0]}, "run_times": ["search over shapes, conformers and spins, with the learned potential OrbMol-v2, 4 runs (2 to 5 atoms): 10 to 17 s each on 4 vCPUs (AMD EPYC, Intel Xeon).", "ωB97X-D3(BJ) relaxations and vibrations, and single points in four functionals, in PySCF, 2 runs (5 atoms): 106 to 120 s each on 8 vCPUs (AMD EPYC).", "ωB97X-D3(BJ) relaxations and vibrations, and single points in four functionals, in PySCF, 2 runs (2 atoms): 8 to 10 s each on 4 vCPUs (AMD EPYC).", "search for a reaction's path, with the learned potential OrbMol-v2, 2 runs (7 atoms): 107 to 173 s each on 16 vCPUs (AMD EPYC).", "ωB97X-D3(BJ) saddle search and vibrations, and single points in four functionals, in PySCF (7 atoms): 614 s on 8 vCPUs (AMD EPYC).", "ωB97X-D3(BJ) relaxation of a complex, its vibrations, and single points in four functionals, in PySCF (7 atoms): 251 s on 8 vCPUs (AMD EPYC).", "CCSD(T) in a triple-zeta basis, and MP2 in that and a quadruple-zeta one, in PySCF (7 atoms): 1,168 s on 16 vCPUs (Intel Xeon).", "CCSD(T) in a triple-zeta basis, and MP2 in that and a quadruple-zeta one, in PySCF, 2 runs (5 atoms): 228 to 397 s each on 8 vCPUs (AMD EPYC).", "CCSD(T) in a triple-zeta basis, and MP2 in that and a quadruple-zeta one, in PySCF, 2 runs (2 atoms): 4 s each on 4 vCPUs (AMD EPYC)."]}